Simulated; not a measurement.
{"property": "how strain changes a point defect's energies", "host": "silicon", "formula": "Si", "defect": "an interstitial As", "symbol": "As_i", "method": "Plane-wave PAW DFT, in a supercell of 256 sites with one k-point away from Γ, Gaussian smearing of 0.01 eV and no symmetry, at 0 K and without vibrations, dispersion or spin–orbit coupling. Each charge starts from its own lowest site, structure and spin, which a search of many sites, rebonded shapes and random moves had found in r²SCAN and HSE06, without strain. HSE06 relaxed the atoms to 0.005 eV/Å without strain, and to 0.01 at each strain of the series. DD-r²SCAN and r²SCAN each moved the atoms again, without strain. Each method has its own lattice and elastic constants, and its cutoff's middle is 390 eV in HSE06, 450 eV in DD-r²SCAN and 450 eV in r²SCAN. DD-r²SCAN is a dielectric-dependent global hybrid on r²SCAN, whose 8.5% of exact exchange is the inverse of r²SCAN's optical permittivity. G₀W₀ gives only the slope of the host's gap, on r²SCAN's orbitals and lattice and among 6×6×6 k-points, and warned that its gap or screening isn't converged. Each relaxed cell was searched for lower electronic states, with an open shell's net spin held. A strained one starts from the unstrained structure and magnetic order, so another form may come lower under strain. Dipoles come from the stress less the perfect supercell's, averaged over the defect's own symmetry. Charged formation energies have Kumagai and Oba's correction, with r²SCAN's static permittivity and its slope in the strain. Their dipoles take the band edge's own slope, in place of the program's estimated offset.", "known_error": "Against measurements, and as a share of their mean size, HSE06 missed the volumes of 12 dopants in Si, Ge, GaAs and diamond by 20% on average, the pressure shifts of 16 levels in Si, Ge, GaAs and InP by 19%, and the traceless dipoles of 6 defects in Si and diamond by 26%, with every clear sign right. Most of those levels' shifts are largely the band's own. No other host was checked, and so no oxide or nitride.", "definitions": "Strain and stress are positive in tension. The conventional cell's a lies along x and its b in the plane of x and y, and tensors are listed as xx, yy, zz, yz, xz and xy. The elastic dipole is minus the formation energy's slope in the strain, with the atoms' chemical potentials fixed. The relaxation volume is that energy's slope in the pressure, where 1 Å³ is 6.24 meV/GPa. It's the crystal's change of volume at a fixed number of sites. An atom's listed neighbours are only its nearest, and may leave out bonds that are over about a tenth longer. A charged defect's values depend on where its electrons go, and have the Fermi level tied to the valence band's top unless they name the conduction band. Where a strain splits either edge, dipoles and slopes take its mean, while the series takes the highest valence state and the lowest conduction one. Under biaxial strain the crystal is a film on the named plane with a free face, and under uniaxial stress a bar along the named direction with free sides, both by linear elasticity. Slopes are for the printed orientation under each equivalent plane or direction. The series takes at each sign the one that lowers the energy most, as if the defect could turn. Each charge is oriented and turned by itself, so the difference of two charges' printed slopes needn't be a level's.", "notes": ["By the search it can also take the charge +3, at which it wasn't strained.", "At a biaxial strain of -2% in HSE06, the charge 0 may have changed its form, as an atom moved 0.48 Å, its spin moved and its energy is 126 meV lower than the stresses account for."], "host_crystal": {"space_group": "Fd-3m", "a_b_c_Å": {"HSE06": [5.439, 5.439, 5.439], "DD-r²SCAN": [5.438, 5.438, 5.438], "r²SCAN": [5.444, 5.444, 5.444]}, "volume_per_atom_Å3": {"HSE06": 20.11, "DD-r²SCAN": 20.1, "r²SCAN": 20.17}, "bulk_modulus_GPa": {"HSE06": 98, "DD-r²SCAN": 99, "r²SCAN": 97}, "elastic_constants_in_HSE06_GPa": {"C11": 169, "C12": 63, "C44": 81}, "band_gap_eV": {"HSE06": 1.14, "DD-r²SCAN": 1.13, "r²SCAN": 0.77}, "gap_under_pressure_meV_per_GPa": {"HSE06": -17.8, "DD-r²SCAN": -17.0, "r²SCAN": -17.7, "G₀W₀": -15.4}, "dipole_to_add_per_unit_charge_for_the_conduction_band_in_HSE06_eV": [-1.7, -1.7, -1.7, 0.0, 0.0, 0.0]}, "states": [{"charge": 1, "net_spin_μB": 0, "structure_in_HSE06": {"point_group_within_0.04_Å": "m", "in_words": "One As lies between the sites, with 3 Si at 2.23 to 2.35 Å. One Si has 1 As at 2.23 Å and 2 Si at 2.27 to 2.28 Å, and lies 0.88 Å from a site of Si, which in the perfect crystal has 4 neighbours at a mean 2.35 Å. The host's other largest moves are Si by 0.44 Å, Si by 0.36 Å and Si by 0.36 Å.", "nearest_atoms_Å": ["Si -0.28 -0.28 1.04", "As 0.28 0.28 -1.04", "Si -1.81 -1.81 1.72", "Si 1.21 1.22 1.90", "Si 1.18 -1.85 -1.48", "Si -1.85 1.18 -1.48"]}, "elastic_dipole_eV": {"HSE06": [10.6, 10.6, 20.9, 0.9, 0.9, 0.3], "DD-r²SCAN": [10.9, 10.9, 21.5, 0.9, 0.9, 0.3], "r²SCAN": [10.8, 10.8, 21.1, 0.9, 0.9, 0.3]}, "relaxation_volume_Å3": {"HSE06": 22.9, "DD-r²SCAN": 23.4, "r²SCAN": 23.5}, "relaxation_volume_with_the_Fermi_level_at_the_conduction_band_Å3": {"HSE06": 20.1, "DD-r²SCAN": 20.6, "r²SCAN": 20.7}, "slopes_of_the_formation_energy": {"meV_per_%_of_biaxial_strain": {"(0 0 1)": {"HSE06": -56, "DD-r²SCAN": -59, "r²SCAN": -61}, "(0 1 0), (1 0 0)": {"HSE06": -237, "DD-r²SCAN": -244, "r²SCAN": -240}}, "meV_per_%_of_strain_under_uniaxial_stress": {"[1 1 0]": {"HSE06": -29, "DD-r²SCAN": -31, "r²SCAN": -32}, "[1 -1 0]": {"HSE06": -23, "DD-r²SCAN": -24, "r²SCAN": -25}, "[1 0 -1], [0 1 -1]": {"HSE06": -101, "DD-r²SCAN": -105, "r²SCAN": -103}, "[0 1 1], [1 0 1]": {"HSE06": -120, "DD-r²SCAN": -124, "r²SCAN": -122}}}}, {"charge": 0, "net_spin_μB": 1, "structure_in_HSE06": {"point_group_within_0.04_Å": "m", "in_words": "One As lies between the sites, with 2 Si at 2.27 Å. One Si has 1 As at 2.27 Å and 3 Si at 2.28 to 2.37 Å, and lies 0.91 Å from a site of Si, which in the perfect crystal has 4 neighbours at a mean 2.35 Å. The host's other largest moves are Si by 0.62 Å and Si by 0.31 Å. The largest moments, in μB, are 0.37 on As.", "nearest_atoms_Å": ["Si -0.80 0.80 0.04", "As 0.80 -0.80 -0.04", "Si 1.49 -1.49 -2.09", "Si -1.72 1.72 -1.84", "Si -1.76 -1.08 1.11", "Si 1.08 1.76 1.11", "Si 2.70 -2.70 -0.47"]}, "elastic_dipole_eV": {"HSE06": [11.9, 11.9, 11.6, 5.0, -5.0, -8.2], "DD-r²SCAN": [12.3, 12.3, 12.0, 5.0, -5.0, -8.5], "r²SCAN": [11.9, 11.9, 11.8, 4.8, -4.8, -8.3]}, "relaxation_volume_Å3": {"HSE06": 19.3, "DD-r²SCAN": 19.8, "r²SCAN": 19.7}, "slopes_of_the_formation_energy": {"meV_per_%_of_biaxial_strain": {"(0 0 1)": {"HSE06": -153, "DD-r²SCAN": -158, "r²SCAN": -151}, "(0 1 0), (1 0 0)": {"HSE06": -147, "DD-r²SCAN": -153, "r²SCAN": -150}}, "meV_per_%_of_strain_under_uniaxial_stress": {"[1 1 0]": {"HSE06": 16, "DD-r²SCAN": 17, "r²SCAN": 17}, "[1 -1 0]": {"HSE06": -159, "DD-r²SCAN": -164, "r²SCAN": -159}, "[1 0 -1], [0 1 1]": {"HSE06": -121, "DD-r²SCAN": -125, "r²SCAN": -121}, "[1 0 1], [0 1 -1]": {"HSE06": -16, "DD-r²SCAN": -18, "r²SCAN": -19}}}}, {"charge": -1, "net_spin_μB": 0, "structure_in_HSE06": {"point_group_within_0.04_Å": "2", "in_words": "One As lies between the sites, with 2 Si at 2.26 Å and 2 Si at 2.63 Å. One Si has 1 As at 2.26 Å and 3 Si at 2.29 to 2.37 Å, and lies 0.74 Å from a site of Si, which in the perfect crystal has 4 neighbours at a mean 2.35 Å. The host's other largest moves are Si by 0.73 Å.", "nearest_atoms_Å": ["Si -0.98 0.56 0.12", "As 0.98 -0.56 -0.12", "Si 1.22 -1.66 -2.08", "Si -1.98 1.59 -1.67", "Si -2.02 -1.20 1.20", "Si 0.77 1.68 1.26", "Si 2.36 -2.79 -0.34"]}, "elastic_dipole_eV": {"HSE06": [11.0, 11.0, 11.0, 7.2, -5.0, -7.2], "DD-r²SCAN": [11.4, 11.2, 11.4, 7.1, -5.2, -7.1], "r²SCAN": [11.1, 10.8, 11.1, 6.8, -5.1, -6.8]}, "relaxation_volume_Å3": {"HSE06": 18.0, "DD-r²SCAN": 18.4, "r²SCAN": 18.3}, "relaxation_volume_with_the_Fermi_level_at_the_conduction_band_Å3": {"HSE06": 20.9, "DD-r²SCAN": 21.1, "r²SCAN": 21.1}, "slopes_of_the_formation_energy": {"meV_per_%_of_biaxial_strain": {"(0 0 1), (0 1 0), (1 0 0)": {"HSE06": -138, "DD-r²SCAN": -144, "r²SCAN": -140}}, "meV_per_%_of_strain_under_uniaxial_stress": {"[1 1 0], [0 1 -1]": {"HSE06": 12, "DD-r²SCAN": 8, "r²SCAN": 8}, "[1 -1 0], [0 1 1]": {"HSE06": -141, "DD-r²SCAN": -142, "r²SCAN": -137}, "[1 0 -1]": {"HSE06": -118, "DD-r²SCAN": -124, "r²SCAN": -121}, "[1 0 1]": {"HSE06": -11, "DD-r²SCAN": -13, "r²SCAN": -13}}}}], "levels": [{"transition": "(+1/0)", "above_the_valence_band_eV": {"HSE06": 0.38, "DD-r²SCAN": 0.32, "r²SCAN": 0.14}, "growth_of_its_distance_from_the_valence_band_meV_per_GPa": {"HSE06": -22, "DD-r²SCAN": -22, "r²SCAN": -24}, "growth_of_its_distance_from_the_conduction_band_meV_per_GPa": {"HSE06": 5, "DD-r²SCAN": 5, "r²SCAN": 6}}, {"transition": "(0/-1)", "above_the_valence_band_eV": {"HSE06": 0.78, "DD-r²SCAN": 0.73, "r²SCAN": 0.5}, "growth_of_its_distance_from_the_valence_band_meV_per_GPa": {"HSE06": -8, "DD-r²SCAN": -9, "r²SCAN": -9}, "growth_of_its_distance_from_the_conduction_band_meV_per_GPa": {"HSE06": -9, "DD-r²SCAN": -8, "r²SCAN": -9}}], "agreement_of_the_methods": "Each of the defect's volumes and slopes has 3 methods. Of the 26 that aren't close to zero, they agree on every sign, and their range is a median 4% of the largest size. They agree on the order of the charges' volumes.", "series_in_HSE06": {"hydrostatic_pressure": {"volume_change_%": [-1.5, 0.0, 1.5], "pressure_GPa": [1.52, 0.0, -1.42], "band_gap_eV": [1.109, 1.136, 1.162], "charge_+1": {"change_in_formation_energy_meV": [213, 0, -208], "the_same_at_the_conduction_band_meV": [186, 0, -182], "mean_distance_from_As_to_its_3_nearest_Si_Å": [2.303, 2.309, 2.316]}, "charge_0": {"change_in_formation_energy_meV": [179, 0, -176], "mean_distance_from_As_to_its_2_nearest_Si_Å": [2.268, 2.269, 2.27]}, "charge_-1": {"change_in_formation_energy_meV": [166, 0, -164], "mean_distance_from_As_to_its_2_nearest_Si_Å": [2.257, 2.26, 2.263]}, "(+1/0)_above_the_valence_band_eV": [0.348, 0.382, 0.414], "(0/-1)_above_the_valence_band_eV": [0.767, 0.779, 0.792]}, "biaxial_strain_on_(0 0 1)_unless_another_is_named": {"strain_%": [-2.0, -1.0, 0.0, 1.0, 2.0], "stress_GPa": [-3.92, -1.9, 0.0, 1.8, 3.49], "volume_change_per_unit_strain": 1.26, "band_gap_eV": [0.89, 1.015, 1.136, 0.965, 0.799], "rise_of_the_valence_top_beyond_its_mean_slope_meV": [97, 46, 0, 86, 169], "what_spin–orbit_coupling_would_add_to_that_rise_meV": [0, 0, 0, -14, -16], "charge_+1": {"plane": ["(0 0 1)", "(0 0 1)", null, "(0 1 0)", "(0 1 0)"], "change_in_formation_energy_meV": [190, 97, 0, -162, -341], "the_same_at_the_conduction_band_meV": [-56, -24, 0, -333, -678], "mean_distance_from_As_to_its_3_nearest_Si_Å": [2.292, 2.3, 2.309, 2.313, 2.316]}, "charge_0": {"plane": ["(0 1 0)", "(0 1 0)", null, "(0 0 1)", "(0 0 1)"], "change_in_formation_energy_meV": [68, 135, 0, -156, -318], "mean_distance_from_As_to_its_2_nearest_Si_Å": [2.274, 2.267, 2.269, 2.267, 2.266]}, "charge_-1": {"plane": ["(0 1 0)", "(0 1 0)", null, "(0 0 1)", "(0 0 1)"], "change_in_formation_energy_meV": [164, 88, 0, -232, -474], "mean_distance_from_As_to_its_2_nearest_Si_Å": [2.255, 2.257, 2.26, 2.263, 2.266]}, "(+1/0)_above_the_valence_band_eV": [0.26, 0.42, 0.382, 0.388, 0.405], "(0/-1)_above_the_valence_band_eV": [0.875, 0.733, 0.779, 0.704, 0.624]}, "uniaxial_stress_along_[1 1 0]_unless_another_is_named": {"strain_%": [-1.0, 0.0, 1.0], "stress_GPa": [-1.76, 0.0, 1.7], "volume_change_per_unit_strain": 0.59, "band_gap_eV": [1.027, 1.136, 1.048], "rise_of_the_valence_top_beyond_its_mean_slope_meV": [74, 0, 40], "what_spin–orbit_coupling_would_add_to_that_rise_meV": [-13, 0, -5], "charge_+1": {"direction": ["[1 -1 0]", null, "[0 1 1]"], "change_in_formation_energy_meV": [93, 0, -104], "the_same_at_the_conduction_band_meV": [-16, 0, -193], "mean_distance_from_As_to_its_3_nearest_Si_Å": [2.303, 2.309, 2.313]}, "charge_0": {"direction": ["[1 1 0]", null, "[1 -1 0]"], "change_in_formation_energy_meV": [-18, 0, -161], "mean_distance_from_As_to_its_2_nearest_Si_Å": [2.268, 2.269, 2.266]}, "charge_-1": {"direction": ["[1 1 0]", null, "[1 -1 0]"], "change_in_formation_energy_meV": [-93, 0, -183], "mean_distance_from_As_to_its_2_nearest_Si_Å": [2.258, 2.26, 2.26]}, "(+1/0)_above_the_valence_band_eV": [0.271, 0.382, 0.326], "(0/-1)_above_the_valence_band_eV": [0.705, 0.779, 0.757]}}, "run_times": ["HSE06 relaxation and search for lower states of the perfect supercell, in the DFT code (256 atoms): 30 s on one H200.", "HSE06 relaxation and search for lower states, in the DFT code (257 atoms): 42 s on one H100.", "HSE06 relaxations and searches for lower states under strain of the perfect supercell, in the DFT code, 3 runs (256 atoms): 59 to 105 s each on one H100.", "HSE06 relaxations and searches for lower states under strain of the perfect supercell, in the DFT code, 3 runs (256 atoms): 61 to 65 s each on one H200.", "HSE06 relaxations and searches for lower states under strain, in the DFT code, 3 runs (257 atoms): 281 to 303 s each on one H200.", "HSE06 relaxation and search for lower states, in the DFT code, 3 runs (257 atoms): 47 to 55 s each on one H200.", "DD-r²SCAN relaxation and search for lower states of the perfect supercell, in the DFT code (256 atoms): 47 s on one H200.", "DD-r²SCAN relaxation and search for lower states, in the DFT code, 3 runs (257 atoms): 56 to 65 s each on one H200.", "r²SCAN relaxation and search for lower states of the perfect supercell, in the DFT code (256 atoms): 158 s on 16 vCPUs (AMD EPYC).", "r²SCAN relaxation and search for lower states, in the DFT code, 3 runs (257 atoms): 130 to 235 s each on 16 vCPUs (AMD EPYC)."]}